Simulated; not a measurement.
{"film": "amorphous In–Ga–Zn oxide (In:Ga:Zn = 1:1:2)", "defect": "an added O₂ molecule", "series": "O₂ molecules in amorphous In–Ga–Zn oxide (In:Ga:Zn = 1:1:2), from site to site", "method": "Plane-wave PAW DFT in our DFT code, at the one k-point (¼, ¼, ¼) and at the film's own fixed lattice. r²SCAN found the structures, with the middle of a smooth cutoff at 330 eV in the searches and then at 540 eV. HSE06, DD-PBE0 and HISS are single points at those structures, at 510 eV. DD-PBE0 has 1/ε∞ = 0.28 of exact exchange, by the film's calculated ε∞, and HISS is a double range-separated hybrid. An even number of electrons was relaxed without spin, and then tested for a lower magnetic state in r²SCAN, but not in the hybrids. \"HSE06, relaxed\" is no single point, but has each structure converged again in HSE06. At each charge DFT relaxed starting structures about the site. Where a first round of those gave a form of the wanted sort, with an even number of electrons, a learned potential proposed more. The lowest form of that sort was taken, which needn't be the lowest in the cell. Where hops were searched, it then settled, step by step, into any lower minimum that it reaches with its charge kept, either over less than 0.2 eV or, if that minimum is no hop away, by a way no higher than its lowest hop. The film wasn't annealed about it. The two added O stay bonded: as a molecule at 0, a superoxide at −1 and a peroxide at −2. Unlike other even forms, the molecule was relaxed with spin, as a triplet, and has to keep at least 1.4 of its spin of 2 on its own atoms. Two separate added O may lie lower, and so may the charge −4, as two oxide ions. The first starts lay within about 3.5 Å of the chosen O, and were followed wherever they relaxed to. No dispersion correction was added, which would lower a molecule's energy in the film. Its turning and rattling are treated as harmonic vibrations, which is crude in a wide void. A hop moves the defect by over 1.5 Å, or changes which anions are bonded to each other. It keeps its charge all the way, and in r²SCAN has a barrier back of at least 0.15 eV. Ways on which the charge leaves for a band weren't aimed at, and don't count. A hop may only cross the void that it's in, and leaving that can take several times as much, so the lowest doesn't show how mobile it is. It starts beside its cell's widest void, so the barriers to leaving that are probably higher than those between narrower places. Only the triplet's moves to other voids were aimed at, and at most sites only to those in which the molecule has at least 1.6 of its spin. That shuts out narrow voids, and any where it shares its spin with the film's O. A way counts if it keeps 1.4 at every minimum, though it may have less at a saddle. Splitting, or bonding to the film's O as a singlet, may be easier. A hop's barrier is r²SCAN's highest saddle over the start, with no zero-point energy or correction for images. Where it has several, those within 0.1 eV of that one were tested too, and some lower ones, as where its prefactor is large. Its rate adds the waiting time over any of them that lengthens the wait by a quarter or more in some method. An untested one may still be the slowest. A rate is along that one way, and counts no time in any minimum but the start. A hop's end may fall further. A single hop may be undone, so these aren't the activation energies of diffusion. Climbing-image nudged elastic bands (NEBs) ran towards the likeliest neighbouring minima. A saddle was sought at each hump, and any that converged was relaxed down both sides, until saddles, or NEBs with no hump, joined the two ends, or a few rounds had run. The lowest hops found are given, with each sort of end in turn. Rates are from harmonic transition-state theory with quantum modes and no thermal expansion, times Skodje and Truhlar's tunnelling factor for a parabolic barrier. A prefactor is one saddle's rate divided by exp(−barrier/kT), so it includes the zero-point energy, which the barrier leaves out. Every method's rate has r²SCAN's prefactor, in which any other mode within 15 cm⁻¹ of zero counts as 15. The modes are the whole cell's, at the lower cutoff. Structures and charges are r²SCAN's. A way that was still unjoined after a few rounds of NEBs was dropped, unless those put it under every joined hop, in which case more were run. In, Ga and Zn count as bonded to O, F or N within 2.65, 2.35 and 2.5 Å, and to Cl within 0.35 more. Two anions are bonded within 2.1 Å, or 2.3 with Cl. A metal's count of O leaves out an added O₂. Its bond to O is broken or made if it passes that length by 0.15 Å on both sides.", "film's_making": "The film is modelled by 8 cubic, periodic and stoichiometric cells of 162 atoms, with no surface and no hydrogen of their own. A learned potential cooled each from a melt, at 30 K/ps from 1,900 to 700 K, at no pressure. Most compositions were cooled more slowly, but those like this one then tend to crystallise. r²SCAN relaxed the cells to zero pressure, though a cube keeps a shear stress of about 1 GPa, and aged them: it put a vacancy (neutral, and +2) or a proton at each O, or a hydride beside each metal atom, relaxed, undid that and relaxed again, and kept any form that was over 0.04 eV lower with no O–O or metal–metal bond. A wider search can still find lower ones. A sputtered or ALD film isn't made so, and its structure may differ.", "known_errors": "At 14 sites of seven such defects in two compositions, r²SCAN's search was repeated with about twice the starts and paths. Two, of F and Cl in an O's place, found lower starts and hadn't ended. Of the others' 14 lowest barriers, eight stayed within 0.05 eV, and six fell, by 3 to 23%, so a lower hop is often missed. Converged again in cells four times as large, in r²SCAN at the lower cutoff, 13 barriers moved by 0.06 eV (root mean square; 4% of their mean), and one of them by about 20%. Another, which moves 26 atoms, didn't converge there. At the same structures, 94 r²SCAN barriers, none of them O₂'s, differed in VASP by 0.05 eV (root mean square; 4% of their mean), and the oxide ion's by 9%. Against the RPA at the same structures, 131 barriers of F, Cl, N₂ and the oxide ion differed by 8% in r²SCAN, 4% in HSE06, 5% in DD-PBE0 and 14% in HISS (root mean squares, over their mean of 1.3 eV). These defects' prefactors weren't tested, and nor was the harmonic approximation.", "lab_check": "We know of no measured barrier or rate that is surely this defect's, so these values are unchecked.", "cell": {"atoms": "In18 Ga18 Zn36 O90", "side_Å": 12.73, "film's_density_g/cm³": 5.67}, "site": "cell 8, site 100, an O that was chosen beside its cell's widest void", "charges": [{"charge": "0", "start": {"it_is": "a triplet O₂ molecule", "bonds": ["O–O at 1.221 Å"], "its_anions": [{"atom": "O", "its_metals_(and_how_many_O_each_has)": "Zn at 2.38 Å (4 O), Zn at 2.41 Å (4 O)", "Bader_charge_e": -0.16, "spin": 0.81}, {"atom": "O", "its_metals_(and_how_many_O_each_has)": "none", "Bader_charge_e": -0.05, "spin": 0.9}]}, "other_charges'_lowest_forms,_with_electrons_at_the_conduction_edge": {"−1": {"away_Å": 6.3, "over_this_start,_with_that_move_but_no_barrier_eV": {"r²SCAN": -0.34, "HSE06": -0.62, "DD-PBE0": -1.06, "HISS": -1.14, "HSE06, relaxed": -0.65}}, "−2": {"away_Å": 6.4, "over_this_start,_with_that_move_but_no_barrier_eV": {"r²SCAN": -0.85, "HSE06": -1.38, "DD-PBE0": -2.24, "HISS": -2.28, "HSE06, relaxed": -1.42}}}, "search": "12 relaxations at neighbouring places, 7 NEBs and 6 saddles, some of which may be the same", "hops": [{"hop": "O₂ moves to another place", "its_move_Å": 3.44, "saddles_on_the_way": 1, "film's_change": {"furthest_move": "O by 3.53 Å", "move_over_0.5_Å": "6 O and 3 Zn", "bonds_broken": "1 Ga–O and 4 Zn–O", "bonds_made": "1 Ga–O and 3 Zn–O"}, "saddle": {"its_unstable_mode_moves_most": "O", "bonds": ["O–O at 1.231 Å"], "its_anions": [{"atom": "O", "its_metals_(and_how_many_O_each_has)": "none", "Bader_charge_e": -0.04, "spin": 0.94}, {"atom": "O", "its_metals_(and_how_many_O_each_has)": "Zn at 2.30 Å (4 O)", "Bader_charge_e": -0.18, "spin": 0.76}], "moving_O's_metals": "Zn at 2.30 Å (4 O)", "atoms_within_3.5_Å_of_the_moving_O_xyz": "O 0.00 0.00 0.00; O 0.72 0.04 -1.00; Zn -2.03 -0.64 -0.88; O 1.80 1.46 0.77; O -1.05 -0.16 -2.35; Zn 0.49 2.56 -0.16; O -1.42 -2.24 0.03; Zn 0.49 -2.74 -0.51; O 0.99 -1.29 2.37; O 2.39 -1.83 -0.31; In 2.71 -0.48 1.49; O -1.66 -0.55 2.72; O -3.21 0.41 0.19; Ga -1.79 -2.11 1.82; O -1.36 3.05 -0.40; Ga 0.02 -0.16 3.43", "imaginary_wavenumber_cm⁻¹": 83}, "end": {"it_is": "a triplet O₂ molecule", "bonds": ["O–O at 1.247 Å"], "its_anions": [{"atom": "O", "its_metals_(and_how_many_O_each_has)": "Zn at 2.37 Å (5 O)", "Bader_charge_e": -0.07, "spin": 0.86}, {"atom": "O", "its_metals_(and_how_many_O_each_has)": "Zn at 2.19 Å (3 O), Zn at 2.38 Å (4 O)", "Bader_charge_e": -0.25, "spin": 0.69}]}, "end_over_the_start_eV": {"r²SCAN": 0.31, "HSE06": 0.52, "DD-PBE0": 0.55, "HISS": 0.58, "HSE06, relaxed": 0.37}, "barrier_eV": {"r²SCAN": 1.11, "HSE06": 1.09, "DD-PBE0": 1.08, "HISS": 1.0, "HSE06, relaxed": 1.09}, "barrier's_range_across_methods": {"eV": 0.11, "percent_of_their_mean": 10}, "zero-point_change_eV": 0.04, "rates": {"100 °C": {"prefactor_THz": 1.8, "log10_of_the_rate_per_second": {"r²SCAN": -2.8, "HSE06": -2.5, "DD-PBE0": -2.3, "HISS": -1.2, "HSE06, relaxed": -2.4}, "range_in_decades": 1.5}, "250 °C": {"prefactor_THz": 2.3, "log10_of_the_rate_per_second": {"r²SCAN": 1.7, "HSE06": 1.9, "DD-PBE0": 2.0, "HISS": 2.7, "HSE06, relaxed": 1.9}, "range_in_decades": 1.1}, "400 °C": {"prefactor_THz": 2.6, "log10_of_the_rate_per_second": {"r²SCAN": 4.1, "HSE06": 4.2, "DD-PBE0": 4.4, "HISS": 4.9, "HSE06, relaxed": 4.3}, "range_in_decades": 0.8}}}], "notes": ["In r²SCAN, HSE06, DD-PBE0, HISS and relaxed HSE06, another charge's lowest form lies under the top of every hop that was found, so it may sooner change its charge in a film that has free electrons. Doing so in place may take more."]}], "note_on_the_runs": "A run of rough relaxations has up to four, with the time of all and the steps of the longest.", "run_times": ["rough r²SCAN relaxations of a search, in our DFT code, 3 runs (164 atoms): 1,327 to 1,524 s each on 8 vCPUs (Intel Xeon).", "rough r²SCAN bands, with their saddles and descents, in our DFT code, 7 runs (164 atoms): 265 to 6,303 s each on 8 vCPUs (AMD EPYC, Intel Xeon).", "r²SCAN saddle search and single point, in our DFT code (164 atoms): 663 s on 16 vCPUs (Intel Xeon).", "single points in HSE06, DD-PBE0, HISS, with the search for lower states, in our DFT code, 2 runs (164 atoms): 216 to 345 s each on one H100.", "HSE06 saddle search and single point, in our DFT code (164 atoms): 100 s on one H100.", "r²SCAN relaxation and single point, in our DFT code (164 atoms): 469 s on 16 vCPUs (Intel Xeon).", "HSE06 relaxation and single point, in our DFT code (164 atoms): 103 s on one H100.", "the whole cell's rough r²SCAN force constants, by finite differences, in our DFT code, 2 runs (164 atoms): 273 to 290 s each on one H100."]}